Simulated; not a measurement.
{"material": "amorphous Sr₄₈Si₄₃Y₉ oxynitride with 20% N", "family": "silicate, aluminate and oxynitride glasses", "design": {"Al": 0, "Mg": 0, "Sr": 48, "La": 0, "Y": 9, "Sc": 0, "Ta": 0, "Ti": 0, "nitrogen": 20}, "nominal_atomic_percent": {"Sr": 20.5, "Si": 18.37, "Y": 3.85, "O": 45.83, "N": 11.46}, "method": "One small cell of this glass, which a learned potential quenched from the melt. r²SCAN in the DFT code relaxed the atoms without spin, in a cell whose volume the potential had set, and HSE06 was run on the result. A gap lies between a cell's highest filled and lowest empty levels at Γ, so tail and defect states count. The formation energy is from the elements' crystals and O₂ and N₂ molecules, with no correction. The quench is many orders of magnitude faster than any real melt's, and the glass has no hydrogen or pores, so a deposited film may be denser or lighter. This composition may crystallise, unmix or lose nitrogen when it is really melted.", "check_against_measurements": "None of these values has been checked against measurements.", "atoms_in_the_cell": {"N": 9, "O": 37, "Si": 15, "Sr": 16, "Y": 3}, "shows_crystalline_order": false, "formation_energy_ev_per_atom": -2.801, "r2scan_gap_ev": 3.028, "hse06_gap_ev": 3.829, "relaxation": {"converged": true, "steps": 8, "energy_change_ev": -0.157, "largest_force_left_ev_per_angstrom": 0.047}, "structure_from_the_learned_potential": {"cubic_cell_side_angstrom": 10.659, "positions_angstrom": {"N": [[4.06, 5.462, 0.728], [0.372, 6.598, 4.215], [2.614, 10.633, 3.864], [10.004, 4.463, 1.382], [1.968, 4.79, 2.511], [9.771, 8.965, 5.067], [1.211, 6.557, 0.562], [7.189, 9.055, 6.272], [8.864, 6.819, 0.898]], "O": [[3.228, 10.636, 10.03], [1.082, 2.936, 8.264], [8.164, 3.371, 9.539], [10.628, 1.493, 6.314], [6.206, 2.263, 0.395], [7.833, 4.19, 5.928], [3.847, 7.471, 9.475], [2.704, 5.373, 5.014], [3.726, 2.873, 8.865], [5.276, 3.601, 5.564], [6.968, 3.643, 3.404], [10.238, 5.608, 9.42], [7.094, 1.67, 5.18], [1.166, 9.094, 9.366], [6.909, 1.028, 8.751], [8.627, 1.33, 0.262], [1.0, 7.475, 6.778], [4.703, 9.953, 6.977], [4.678, 1.491, 2.844], [7.68, 9.074, 1.574], [2.45, 2.489, 6.168], [6.072, 7.144, 0.552], [4.517, 9.709, 1.962], [0.682, 0.891, 9.875], [9.112, 6.846, 6.207], [7.697, 8.473, 9.611], [4.836, 7.752, 5.563], [10.633, 9.743, 1.935], [5.362, 10.012, 4.369], [7.729, 7.43, 4.033], [1.951, 4.027, 10.46], [0.923, 2.338, 1.728], [5.779, 5.641, 9.093], [2.456, 5.151, 8.037], [0.047, 3.49, 3.94], [2.854, 7.344, 3.196], [2.005, 0.355, 7.672]], "Si": [[4.841, 6.385, 10.205], [6.803, 3.273, 5.03], [4.163, 10.639, 3.275], [5.586, 9.181, 5.84], [2.424, 3.777, 8.879], [7.41, 1.966, 9.986], [1.818, 10.578, 9.277], [8.261, 8.144, 5.425], [1.353, 1.739, 7.055], [2.391, 5.338, 0.918], [10.572, 7.523, 5.574], [10.241, 5.89, 0.412], [7.596, 7.867, 0.445], [1.977, 6.106, 3.735], [0.541, 3.775, 2.412]], "Sr": [[9.617, 9.891, 10.422], [0.363, 0.819, 3.712], [8.076, 5.48, 8.149], [5.395, 9.507, 9.314], [8.834, 5.14, 3.915], [2.247, 8.956, 1.411], [6.887, 4.541, 0.947], [4.838, 1.709, 7.106], [8.444, 0.537, 6.759], [0.745, 4.504, 6.138], [2.63, 9.109, 5.741], [3.763, 2.032, 0.554], [3.4, 3.139, 4.077], [6.976, 1.028, 2.58], [4.518, 5.649, 6.713], [5.3, 7.673, 3.02]], "Y": [[10.364, 2.786, 10.412], [9.538, 8.212, 2.755], [1.544, 6.999, 8.959]]}}, "structure_relaxed_by_dft": {"cubic_cell_side_angstrom": 10.659, "positions_angstrom": {"N": [[4.033, 5.519, 0.677], [0.375, 6.629, 4.217], [2.637, 0.067, 3.921], [10.035, 4.44, 1.374], [1.967, 4.812, 2.514], [9.711, 8.966, 5.092], [1.186, 6.583, 0.553], [7.131, 8.972, 6.385], [8.852, 6.807, 0.921]], "O": [[3.397, 10.613, 9.939], [1.038, 2.933, 8.329], [8.165, 3.387, 9.559], [10.594, 1.474, 6.383], [6.228, 2.201, 0.36], [7.758, 4.197, 5.881], [3.887, 7.475, 9.369], [2.683, 5.356, 5.017], [3.692, 2.884, 8.94], [5.254, 3.472, 5.546], [6.868, 3.826, 3.354], [10.207, 5.612, 9.417], [7.229, 1.709, 4.918], [1.261, 9.116, 9.386], [6.921, 1.091, 8.649], [8.655, 1.268, 0.152], [0.977, 7.481, 6.789], [4.679, 9.987, 6.914], [4.733, 1.511, 2.884], [7.668, 9.044, 1.603], [2.4, 2.552, 6.217], [6.066, 7.176, 0.503], [4.487, 9.759, 1.984], [0.865, 0.897, 10.021], [9.111, 6.812, 6.217], [7.77, 8.512, 9.637], [4.771, 7.741, 5.561], [10.64, 9.727, 2.011], [5.393, 9.967, 4.354], [7.677, 7.426, 4.088], [1.92, 4.032, 10.501], [0.939, 2.329, 1.806], [5.795, 5.614, 9.086], [2.436, 5.133, 8.067], [0.077, 3.53, 3.979], [2.865, 7.363, 3.22], [2.019, 0.4, 7.69]], "Si": [[4.847, 6.401, 10.153], [6.771, 3.282, 4.928], [4.177, 0.017, 3.312], [5.56, 9.147, 5.827], [2.391, 3.776, 8.935], [7.428, 1.959, 9.932], [1.932, 10.591, 9.29], [8.217, 8.118, 5.477], [1.318, 1.765, 7.097], [2.376, 5.369, 0.922], [10.546, 7.528, 5.589], [10.217, 5.882, 0.408], [7.606, 7.873, 0.441], [1.985, 6.123, 3.746], [0.552, 3.783, 2.441]], "Sr": [[9.733, 9.851, 10.444], [0.372, 0.814, 3.738], [8.057, 5.421, 8.122], [5.531, 9.475, 9.159], [8.818, 5.15, 3.908], [2.252, 8.956, 1.466], [6.845, 4.513, 0.934], [4.738, 1.718, 7.173], [8.384, 0.541, 6.628], [0.745, 4.556, 6.172], [2.615, 9.13, 5.752], [3.733, 1.96, 0.592], [3.324, 3.057, 4.077], [6.981, 0.887, 2.467], [4.497, 5.6, 6.689], [5.316, 7.688, 2.99]], "Y": [[10.387, 2.767, 10.451], [9.498, 8.198, 2.787], [1.573, 7.016, 8.966]]}}, "run_times": ["a learned potential's quench at 7 K/ps in LAMMPS, 4 melts to a run, 4 runs (396 to 400 atoms): 2,605 to 2,645 s each on 4 vCPUs (AMD EPYC).", "a learned potential's quench of 6 small cells in LAMMPS (80 atoms): 163 s on 4 vCPUs (AMD EPYC).", "r²SCAN relaxation, 6 runs (77 to 80 atoms): 28 to 72 s each on 16 vCPUs (AMD EPYC, Intel Xeon).", "r²SCAN single point, 6 runs (77 to 80 atoms): 7 to 14 s each on 16 vCPUs (AMD EPYC, Intel Xeon).", "HSE06 single point, 6 runs (77 to 80 atoms): 18 to 27 s each on 16 vCPUs (Intel Xeon)."]}